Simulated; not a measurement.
{"title": "Diffusion of Cl through Mo, as an interstitial", "series": ["Cl in elemental metals, between the sites", "Light impurities in Mo, between the sites"], "method": "Plane-wave PAW DFT in VASP 6.6.1, in a neutral periodic cell of the ideal crystal, of fixed size, with no spin–orbit coupling. The supercells have no spin, though PBEsol tested the guest's main structures for a moment. The learned potentials PET-OMat-S 1.0 and PET-MAD-S 1.6 proposed structures and shaped the optimiser's steps, and give none of the values. r²SCAN relaxed them with quicker settings: a coarse 2×2×2 k-mesh, a smearing of 0.2 eV, a cutoff of 400 eV, and softer PAW datasets, some with fewer semicore shells. Those also gave the guest's force constants, by central differences with the host held still. Its final energies are single points at 500 eV, with the recommended or harder datasets, on a 5×5×5 mesh in the coarse mesh's density (Harris's energy), extrapolated from a smearing of 0.1 eV to none. For those each structure was given any symmetry that it had within 0.1 Å, and stretched to those datasets' lattice, which was relaxed at 800 eV. r²SCAN+rVV10, PBEsol and RPBE gave single points at those structures on the coarse mesh, stretched to each one's own lattice (for r²SCAN+rVV10 only to first order, by the pressure), and take r²SCAN's correction for the mesh and its force constants. Each relaxed its own gases and elements.", "search": "Between them the potentials found 4 forms and tried 79 paths. r²SCAN's runs on those that could matter numbered 4 for single points, 2 for relaxations and 2 for searches for saddles. Each new saddle that converged was followed down to its ends. Twenty random cases were searched again, harder and from another seed but with the same potentials. They gave no path that was over 0.02 eV (1%) lower. The guest may push out a host atom that stays near, but the crystal has no other defect. In a real film, grain boundaries are often much faster than the lattice.", "definitions": "A migration barrier is the highest saddle of the lowest path found on which the guest can travel without end in those directions, over its lowest form. Directions are on the conventional cell's three axes. The diffusivity is a lone interstitial's, from harmonic transition-state theory for each hop found, summed over the crystal's network of them. It counts only the guest's own vibrations, and leaves out the host's, tunnelling, recrossing, expansion, melting and changes of phase. The theory fails where a barrier is under a few kT, and an error of 0.1 eV is 0.75 decades at 400 °C. The activation energy and D₀ are those of the tangent to ln D against 1/kT. The permeability is the interstitials' steady flux times a film's thickness, with 1 bar of each named gas on one side and no guest on the other. It assumes a dilute solution, surfaces in equilibrium with the gases, and that no compound of the guest forms, so under a reactive gas it's only a coefficient, to be scaled down to the guest's real activity. A relaxation volume is the defect's swelling of the crystal at a fixed shape: the rise in the cell's pressure times its volume, over the bulk modulus for an even scaling of the perfect crystal. A free crystal's can differ much where the crystal is anisotropic or its atoms shift under pressure, and a small one even in sign. The strain energy is roughly what the even swelling would release, and hasn't been taken off.", "known_errors": "We found no sound measurement for this sort of guest and host, so these values are unchecked. In tests, a still finer mesh moved barriers by up to 0.04 eV (3%) in eight cases, harder datasets at 600 eV by up to 0.01 eV (1%) in six, and a self-consistent density by as much in five. The fine mesh's own correction can be 0.2 eV (about 10%), so the path that the coarse one chose may not be quite the lowest. The cell's size wasn't tested. Relaxation volumes come from the coarse mesh, and were up to 12% off for five interstitials, and probably about 20% for copper's vacancy, though one doubtful test gave 50%. A hop that seemed to lie well under the highest had only one single point, which can miss its top.", "host": {"name": "Mo", "structure": "body-centred cubic", "space_group": "Im-3m (229)", "r²SCAN lattice constants, Å": [3.156, 3.156, 3.156], "r²SCAN bulk modulus, under a uniform stretch with no relaxation, GPa": 270, "supercell": "108 sites, about 13 Å or more from their images"}, "traps": "In r²SCAN, a vacancy binds this guest by 6.08 eV. With vacancies in equilibrium, r²SCAN has only about 10^-23 of the guests as interstitials at 400 °C. So a measured diffusivity would be that much lower, unless the guest moves faster with vacancies, which wasn't calculated. Such traps lower the effective diffusivity, but not the steady permeation by interstitials.", "values": {"migration barrier in all three dimensions, eV": {"static": {"r²SCAN": 0.14, "r²SCAN+rVV10": 0.14, "PBEsol": 0.12, "RPBE": 0.13}, "with zero-point energies": {"r²SCAN": 0.12, "r²SCAN+rVV10": 0.12, "PBEsol": 0.1, "RPBE": 0.11}}, "agreement": "r²SCAN, r²SCAN+rVV10, PBEsol and RPBE put the lowest static barrier from 0.12 to 0.14 eV, a spread of 14% of r²SCAN's value.", "diffusivity": {"log₁₀ D, with D in m²/s": {"100 °C": {"r²SCAN": -9.0, "r²SCAN+rVV10": -9.0, "PBEsol": -8.7, "RPBE": -8.8}, "400 °C": {"r²SCAN": -8.2, "r²SCAN+rVV10": -8.2, "PBEsol": -8.0, "RPBE": -8.1}, "800 °C": {"r²SCAN": -7.8, "r²SCAN+rVV10": -7.8, "PBEsol": -7.7, "RPBE": -7.7}}, "activation energy at 400 °C, eV": {"r²SCAN": 0.13, "r²SCAN+rVV10": 0.13, "PBEsol": 0.11, "RPBE": 0.12}, "log₁₀ D₀ at 400 °C, with D₀ in m²/s": {"r²SCAN": -7.2, "r²SCAN+rVV10": -7.2, "PBEsol": -7.2, "RPBE": -7.1}}, "log₁₀ of the permeability, in atoms m⁻¹ s⁻¹": {"under Cl₂": {"100 °C": {"r²SCAN": -68.5, "r²SCAN+rVV10": -67.2, "PBEsol": -62.9, "RPBE": -69.7}, "400 °C": {"r²SCAN": -30.2, "r²SCAN+rVV10": -29.5, "PBEsol": -27.1, "RPBE": -30.9}, "800 °C": {"r²SCAN": -12.4, "r²SCAN+rVV10": -12.0, "PBEsol": -10.5, "RPBE": -12.9}}, "under HCl and H₂": {"100 °C": {"r²SCAN": -81.8, "r²SCAN+rVV10": -80.4, "PBEsol": -75.7, "RPBE": -82.1}, "400 °C": {"r²SCAN": -37.8, "r²SCAN+rVV10": -37.0, "PBEsol": -34.4, "RPBE": -38.0}, "800 °C": {"r²SCAN": -17.3, "r²SCAN+rVV10": -16.8, "PBEsol": -15.2, "RPBE": -17.4}}}}, "the lowest form, in r²SCAN": {"form": "The guest lies 1.76 Å from the nearest site, which is one of Mo.", "guest's nearest atoms' distances, Å": {"Mo": [2.17, 2.17, 2.17, 2.17]}, "guest's Bader charge, e": -0.97, "guest's Bader volume, Å³": 12.8, "quanta of the guest's vibrations, meV": [38, 59, 59], "relaxation volume, Å³": 19.6, "strain energy of the fixed cell, eV": 0.19, "atoms around the guest (x y z from it, Å)": "Mo 0.00 -1.96 -0.94; Mo -1.96 0.00 0.94; Mo 0.00 1.96 -0.94; Mo 1.96 0.00 0.94; Mo 0.00 1.60 2.37; Mo 0.00 -1.60 2.37; Mo 1.60 0.00 -2.37; Mo -1.60 0.00 -2.37"}, "the highest saddle for travel in all three dimensions, in r²SCAN": {"on a hop in which": "the guest moves 1.12 Å", "form": "The guest lies 1.67 Å from the nearest site, which is one of Mo.", "guest's nearest atoms' distances, Å": {"Mo": [2.14, 2.14, 2.17, 2.39, 2.39]}, "guest's Bader charge, e": -0.98, "guest's Bader volume, Å³": 12.8, "quanta of the guest's vibrations across the path, meV": [54, 66], "relaxation volume, Å³": 19.7, "strain energy of the fixed cell, eV": 0.19, "atoms around the guest (x y z from it, Å)": "Mo -0.51 2.02 0.51; Mo -0.51 -2.02 0.51; Mo 1.54 0.00 -1.54; Mo 1.20 0.00 2.07; Mo -2.07 0.00 -1.20; Mo -2.01 0.00 2.01; Mo 2.78 -1.61 0.39; Mo -0.39 -1.61 -2.78; Mo 2.78 1.61 0.39; Mo -0.39 1.61 -2.78"}, "path": {"about": "These hops can be repeated without end, with any steps between forms that differ by under 0.35 Å, which are taken to have no barrier and aren't listed. Energies here are r²SCAN's with the quicker settings, which can be 0.1 eV or more off, over form A, which is the lowest. A form with no energy wasn't fully relaxed in DFT, and its shape may be a learned potential's.", "forms": {"A": {"energy, eV": 0.0, "form": "The guest lies 1.76 Å from the nearest site, which is one of Mo.", "guest's nearest atoms' distances, Å": {"Mo": [2.17, 2.17, 2.17, 2.17]}}, "B": {"energy, eV": 0.07, "form": "The guest lies 1.58 Å from the nearest site, which is one of Mo.", "guest's nearest atoms' distances, Å": {"Mo": [2.14, 2.14, 2.32, 2.32, 2.32, 2.32]}}}, "hops": [{"from": "A", "to": "B", "in which": "the guest moves 0.79 Å", "top, eV": 0.1}, {"from": "B", "to": "A", "in which": "the guest moves 0.79 Å", "top, eV": 0.1}]}, "run_times": ["a perfect crystal, relaxed in r²SCAN in VASP, 3 runs (1 atoms): 62 to 124 s each on 32 vCPUs (AMD EPYC).", "a perfect crystal, relaxed in PBEsol in VASP, 2 runs (1 atoms): 40 to 48 s each on 32 vCPUs (AMD EPYC).", "a perfect crystal, relaxed in RPBE in VASP, 2 runs (1 atoms): 36 to 49 s each on 32 vCPUs (AMD EPYC).", "a perfect crystal, relaxed in r²SCAN+rVV10 in VASP, 2 runs (1 atoms): 50 to 160 s each on 32 vCPUs (AMD EPYC).", "a reference gas, relaxed in r²SCAN in VASP, with its vibrations, 3 runs (2 atoms): 197 to 272 s each on 16 vCPUs (AMD EPYC).", "a reference gas, relaxed in PBEsol in VASP, with its vibrations, 3 runs (2 atoms): 118 to 195 s each on 16 vCPUs (AMD EPYC).", "a reference gas, relaxed in RPBE in VASP, with its vibrations, 3 runs (2 atoms): 90 to 118 s each on 16 vCPUs (AMD EPYC).", "a reference gas, relaxed in r²SCAN+rVV10 in VASP, with its vibrations, 3 runs (2 atoms): 550 to 918 s each on 16 vCPUs (AMD EPYC).", "single points in r²SCAN and r²SCAN+rVV10 in VASP, with Bader charges by critic2, and r²SCAN's levels on the fine mesh, 5 runs (108 to 109 atoms): 3,768 to 9,298 s each on 32 vCPUs (AMD EPYC, Intel Xeon).", "a PBEsol single point in VASP, on the coarse mesh, 5 runs (108 to 109 atoms): 898 to 1,572 s each on 16 vCPUs (AMD EPYC, Intel Xeon).", "a RPBE single point in VASP, on the coarse mesh, 5 runs (108 to 109 atoms): 1,213 to 2,131 s each on 16 vCPUs (AMD EPYC, Intel Xeon).", "a search for forms and paths with the learned potential PET-OMat-S 1.0, which only proposes structures (109 atoms): 414 s on 8 vCPUs (AMD EPYC).", "a search for forms and paths with the learned potential PET-MAD-S 1.6, which only proposes structures (109 atoms): 1,293 s on 8 vCPUs (AMD EPYC).", "the choice of the next runs, with any further paths from the learned potential PET-OMat-S 1.0, 3 runs: 2 s each on 4 vCPUs (AMD EPYC).", "a r²SCAN single point in VASP, to screen a proposed structure, 4 runs (109 atoms): 1,554 to 1,998 s each on 16 vCPUs (AMD EPYC).", "a r²SCAN relaxation in VASP, with the guest's force constants, 2 runs (109 atoms): 5,094 to 5,609 s each on 32 vCPUs (AMD EPYC).", "a r²SCAN search for a saddle in VASP, with the guest's force constants and a descent to its ends, 2 runs (109 atoms): 5,417 to 10,996 s each on 32 vCPUs (AMD EPYC, Intel Xeon).", "PBEsol single points in VASP, with and without spin, 2 runs (109 atoms): 2,678 to 3,146 s each on 16 vCPUs (AMD EPYC)."]}